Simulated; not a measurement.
{"formula": "Sr2PtHfO6", "space_group": "P2_1/c", "property": "elastic stiffness", "method": {"name": "r²SCAN, from the stresses under strains of about 1% with the atoms relaxed, at 0 K", "program": "dft", "known_error": "In our tests of r²SCAN on semiconductors and insulators without moments, the bulk modulus was typically 6% from the measured one (167 crystals), and the shear modulus 4%, mostly too high (57)."}, "notes": ["The constants are the independent ones, in Voigt's notation, with x along a and y in the plane of a and b.", "The first three moduli are a polycrystal's, as Hill's means of Reuss's and Voigt's bounds, and they give the sound speeds and the Debye temperature. The hydrostatic bulk modulus is a single crystal's, in the limit of zero pressure. The minimum conductivity is Cahill's estimate of what vibrations alone would carry in the same solid fully disordered, at high temperature, and isn't the crystal's.", "An elastically stable crystal can still have unstable vibrations.", "The values leave out spin–orbit coupling.", "The remaining notes are on the crystal's structure and ground state.", "In our tests on compounds of Rh, Ir, Pd, Pt or Au with oxygen or a halogen, the gap in r²SCAN was typically 30 to 50% narrower than HSE06's, which may itself be too wide."], "structure": {"cell": {"a": 5.694, "b": 5.668, "c": 9.832, "beta": 125.3}, "sites": [["Sr", "4e", 0.2453, 0.0197, 0.749], ["Pt", "2a", 0, 0, 0], ["Hf", "2d", 0.5, 0, 0.5], ["O", "4e", 0.1914, 0.2265, 0.4705], ["O", "4e", 0.2428, 0.7209, 0.4697], ["O", "4e", 0.3043, 0.007, 0.2471]], "relaxed_in": "r²SCAN", "starting_structure": "a guess, made by putting other elements into another crystal's structure, and relaxing or resizing it with learned potentials"}, "values": {"bulk_modulus_GPa": 181, "shear_modulus_GPa": 84.0, "young_modulus_GPa": 218, "poisson_ratio": 0.3, "elastically_stable": true, "elastic_constants_GPa": {"C11": 283, "C12": 157, "C13": 115, "C22": 285, "C23": 86.5, "C33": 343, "C44": 70.2, "C55": 70.3, "C66": 112, "C15": -5.8, "C25": -5.1, "C35": 10.9, "C46": -4.5}, "density_g_per_cm3": 8.27, "hydrostatic_bulk_modulus_GPa": 181, "bulk_modulus_bounds_GPa": [181, 181], "shear_modulus_bounds_GPa": [80.7, 87.3], "universal_anisotropy_index": 0.41, "bulk_over_shear_modulus": 2.15, "young_moduli_along_x_y_z_GPa": [182, 196, 291], "linear_compressibilities_along_x_y_z_per_TPa": [1.65, 2.04, 1.85], "longitudinal_sound_speed_km_per_s": 5.95, "transverse_sound_speed_km_per_s": 3.19, "mean_sound_speed_km_per_s": 3.56, "debye_temperature_K": 451, "minimum_lattice_thermal_conductivity_W_per_m_K": 1.2}, "ground_state": {"method": "r²SCAN", "program": "dft", "energy_above_hull_meV_per_atom": 0, "magnetic_order": "none"}, "run_times": {"this_property": ["r²SCAN relaxation in a fixed cell for the elastic constants, 9 runs (20 atoms, 72 k-points): from 11 s (3 steps) to 24 s (5 steps) on 16 vCPUs (AMD EPYC), summing to 2.6 min."]}}